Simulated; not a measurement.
{"material": "I4/mmm WSi₂(110) on R-3 MgTiO₃(0001)", "family": "metals on semiconductors and insulators", "design": {"substrate": "MgTiO3", "film": "WSi2", "fit": 1}, "method": "One abrupt interface between two stoichiometric slabs in vacuum, at 0 K, with the film strained to the substrate. Indices are on the axes of each space group's standard setting. Each crystal was relaxed beforehand in r²SCAN+rVV10 in VASP. The learned potential PET-MAD ranked its faces and endings, and with D3 chose the arrangement, and but for magnetic metals and some other magnets set the film's thinning and inner displacements and each slab's far face, which DFT holds as they are. r²SCAN+rVV10 in our DFT code (PAW, 480 eV, dipole correction) relaxed up to 6 Å on each side of the interface, and the same atoms of each slab alone, for up to three pairs of endings. The values are those of the pair with the highest work of separation less the cost of its two cuts, which is the potential's less what the bare slabs gain in DFT. Band edges are those of the unstrained bulk crystals in HSE06, plus any spin–orbit shift from r²SCAN in VASP, lined up by the atoms' potentials in each slab's middle, and followed to the interface along any field there.", "check_against_measurements": {"summary": "The barriers were compared with published measurements on 249 pairs, whatever face was measured and with a pair's two barriers related by its measured gap, and were 0.45 eV off for electrons and 0.53 for holes (root mean square), with the largest misses on wide gaps. Their differences between two substrates under one metal beat predicting none, though for electrons only narrowly without the gaps of over 5 eV, but those between two metals on one substrate didn't: they were 0.44 eV off against 0.38, though 70% of those measured at 0.2 eV or more had the right sign. The works were compared with those of 62 pairs, mostly from liquid drops on ceramics or glass and then raised by 28% (the median by which the solid metals' calculated surface energies exceed their liquids' measured surface tensions), and were 0.76 J/m² too high on average, most of all on nitrides, SiC and diamond, and their differences were worse than predicting none (1.04 against 0.54 J/m²). The dipole is unchecked. Where two metals' barriers were calculated to differ by 0.65 eV or more, the measured difference was typically a third of that, so a ranking of metals is the calculation's, and may not hold in real contacts. The 25 electron barriers that were calculated at 0.6 eV or less, with 1.5 eV or more for holes, were 0.5 eV too low on average. About a fifth of the library was added after this comparison: most of its magnets, ordered alloys and semimetals, every crystal of over 24 atoms, and those with Pr, Nd or a noble gas. Eleven electron barriers with those metals, seven of them Cr's, were then 0.77 eV off, or 0.43 without Cr on BN, which was 2.2 eV too low. Three more were stopped unfinished.", "properties": {"electron barrier": {"bar": "missed, with an error in a change of substrate of 0.63 eV, against a bar of 0.40 and 1.31 for predicting no change", "least_change_taken_as_resolved": "0.65 eV"}, "hole barrier": {"bar": "missed, with an error in a change of substrate of 0.80 eV, against a bar of 0.40 and 1.71 for predicting no change", "least_change_taken_as_resolved": "0.8 eV"}}, "failed": {"a barrier's change between two metals on one substrate": "an error of 0.44 eV, against a bar of 0.40 and 0.38 for predicting no change", "work of separation": "an error in a change of 1.04 J/m², against a bar of 0.45 and 0.54 for predicting no change"}}, "known_limit": "Against measurements of liquid metals on crystals with a gap, this method's works of separation did worse than predicting no change. They are those of ideal, clean faces, and can be many times the measured ones, above all on diamond, SiC and nitrides. Our DFT code often warns that a k-mesh, which is shifted off Γ, lacks the crystal's symmetry. For 107 bulk crystals with that warning, the HSE06 gaps were within 0.1 eV of VASP's. Its effect on the slabs is untested.", "warnings": ["Nothing tests how far the two crystals would react in time, or whether this interface could be grown. Other faces, endings or oxygen contents can give very different values."], "substrate": {"formula": "MgTiO3", "space_group": "R-3", "lattice_lengths_A": [5.045, 5.045, 13.805], "face": "(0001)", "cells_in_the_ending": 1, "outer_planes_before_relaxing": "Mg, O₃ at 0.9 Å, Ti at 1.7 Å, Ti at 2.3 Å", "on_the_relaxed_bare_face": "each element's outermost atom lies at a depth of 0.0 Å for Mg, 0.3 Å for O and 1.1 Å for Ti", "hse06_gap_eV": 5.27, "r2scan_rvv10_gap_without_spin_orbit_coupling_eV": 4.02, "spin_orbit_coupling_included": false, "bare_ionisation_energy_eV": 6.84, "bare_electron_affinity_eV": 1.58}, "film": {"formula": "WSi2", "space_group": "I4/mmm", "lattice_lengths_A": [3.204, 3.204, 7.795], "face": "(110)", "cells_in_the_ending": 1, "outer_planes_before_relaxing": "WSi₂, WSi₂ at 2.3 Å", "on_the_relaxed_bare_face": "each element's outermost atom lies at a depth of 0.0 Å for Si and 0.2 Å for W", "note": "The lattice lengths are the unstrained crystal's, and the bare levels the strained film's.", "bare_work_function_eV": 4.32}, "fit": "4 cells of WSi₂(110) on 3 of MgTiO₃(0001), with [1-1-1] along [10-10], in 66.1 Å² and 192 atoms; the film is strained by −2.9% and −3.6% in the plane and +0.8% along its normal", "values": {"electron_barrier_eV": 1.64, "hole_barrier_eV": 3.63, "work_of_separation_J_per_m2": 0.77, "shortest_distance_across_A": 2.63, "interface_dipole_eV": 1.11}, "standard_errors": {}, "definitions": {"electron_barrier_eV": "The substrate's conduction edge less the Fermi level.", "hole_barrier_eV": "The Fermi level less the substrate's valence edge.", "work_of_separation_J_per_m2": "The energy to part the interface into two relaxed slabs, with the film still strained.", "shortest_distance_across_A": "The shortest distance between an atom of the substrate and one of the film.", "interface_dipole_eV": "How far joining raises the film's levels against the substrate's, from where a common vacuum level puts them."}, "search": ["the learned potential PET-MAD, with D3's dispersion, relaxed 32 placings, and has a work of separation of 1.14 J/m² for this one", "MgTiO₃ ends, before relaxing and in one cell of its face, in Mg, O₃ at 0.9 Å, Ti at 1.7 Å, Ti at 2.3 Å", "WSi₂ ends, before relaxing and in one cell of its face, in WSi₂, WSi₂ at 2.3 Å"], "other_endings": [], "bonding": "shortest distance across 2.63 Å (Si–Mg, the film's atom first); contacts within 1.17 times their covalent radii and 0.7 Å of both atoms' shortest: Si–Mg 3.0 per nm² at 2.63–2.70 Å, W–Mg 1.5 per nm² at 2.69 Å", "structure": {"cell_A": [[0.0, 8.738, 0.0], [-7.567, -4.369, 0.0], [0.0, 0.0, 44.8]], "symbols": "Mg O O O Ti Ti O O O Mg Mg O O O Ti Ti O O O Mg Mg O O O Ti Ti O O O Mg Mg O O O Ti Ti O O O Mg Mg O O O Ti Ti O O O Mg Mg O O O Ti Ti O O O Mg Mg O O O Ti Ti O O O Mg Mg O O O Ti Ti O O O Mg Mg O O O Ti Ti O O O Mg Mg O O O Ti Ti O O O Mg Mg O O O Ti Ti O O O Mg Mg O O O Ti Ti O O O Mg W Si Si W Si Si W Si Si W Si Si W Si Si W Si Si W Si Si W Si Si W Si Si W Si Si W Si Si W Si Si W Si Si W Si Si W Si Si W Si Si W Si Si W Si Si W Si Si W Si Si W Si Si W Si Si W Si Si W Si Si", "substrate_atoms": 120, "positions_from_the_learned_potential_A": [[-5.05, -0.0, 7.07], [-3.41, 2.73, 7.4], [-0.98, 1.59, 7.4], [-3.18, 0.05, 7.4], [-5.05, 2.91, 8.22], [-2.53, 1.46, 8.73], [-4.2, 1.59, 9.59], [-6.61, 2.84, 9.59], [-4.32, 4.31, 9.59], [-2.52, 4.37, 10.54], [-5.04, 2.91, 11.09], [-0.84, 1.29, 12.01], [-3.51, 0.08, 12.01], [-3.22, 2.99, 12.01], [-2.52, 1.46, 12.81], [-2.52, 4.37, 13.43], [-1.68, 0.17, 14.23], [-4.06, 1.37, 14.23], [-1.83, 2.83, 14.23], [-5.04, 2.91, 15.12], [-2.52, 1.46, 15.72], [-5.89, 4.2, 16.61], [-3.51, 3.0, 16.61], [-5.74, 1.54, 16.61], [-5.04, 0.0, 17.41], [-5.04, 2.91, 18.03], [-6.73, 3.08, 18.83], [-4.06, 4.28, 18.83], [-4.35, 1.37, 18.83], [-2.52, 1.44, 19.72], [-5.04, 0.0, 20.31], [-3.35, 2.77, 21.18], [-0.93, 1.46, 21.31], [-3.19, 0.05, 21.25], [-4.91, 2.92, 22.09], [-2.47, 1.37, 22.61], [-4.16, 1.63, 23.34], [-6.62, 2.66, 23.8], [-4.36, 4.31, 23.33], [-2.51, 4.36, 23.86], [-0.0, -0.0, 7.07], [-5.94, -1.64, 7.4], [-3.5, 5.96, 7.4], [-5.71, 4.42, 7.4], [-0.0, 2.91, 8.22], [-5.05, -2.91, 8.73], [-6.72, -2.78, 9.59], [-1.57, 2.84, 9.59], [-6.85, -0.06, 9.59], [-5.05, 0.0, 10.54], [-0.0, 2.91, 11.09], [-3.36, 5.66, 12.01], [-6.03, 4.45, 12.01], [-5.74, -1.37, 12.01], [-5.04, 5.82, 12.81], [-5.04, -0.0, 13.43], [-4.2, 4.53, 14.23], [-6.58, -3.0, 14.23], [-4.35, -1.54, 14.23], [-0.0, 2.91, 15.12], [-5.04, 5.82, 15.72], [-0.84, 4.2, 16.61], [-6.03, -1.37, 16.61], [-0.7, 1.54, 16.61], [-7.57, 4.37, 17.41], [-0.0, 2.91, 18.03], [-1.68, 3.08, 18.83], [-6.58, -0.08, 18.83], [-6.87, -2.99, 18.83], [-5.06, -2.91, 19.72], [-7.56, 4.37, 20.29], [-5.93, -1.63, 21.26], [-3.49, 5.89, 21.16], [-5.83, 4.45, 21.31], [-0.07, 3.02, 22.08], [-5.14, -2.91, 22.61], [-6.53, -2.69, 23.81], [-1.54, 2.79, 23.35], [-6.89, -0.05, 23.34], [-5.03, -0.01, 23.88], [-2.53, 4.37, 7.07], [-0.89, 7.1, 7.4], [-6.02, 1.59, 7.4], [-0.66, 4.42, 7.4], [-2.53, -1.46, 8.22], [-0.0, 5.82, 8.73], [-1.67, 5.96, 9.59], [-4.09, -1.53, 9.59], [-1.8, -0.06, 9.59], [-0.0, 0.0, 10.54], [-2.52, -1.46, 11.09], [-5.89, 1.29, 12.01], [-0.98, 4.45, 12.01], [-0.7, 7.36, 12.01], [-7.57, 1.46, 12.81], [-0.0, 8.74, 13.43], [-6.73, 0.17, 14.23], [-1.54, 5.74, 14.23], [-6.87, 2.83, 14.23], [-2.52, 7.28, 15.12], [-7.57, 1.46, 15.72], [-3.36, -0.17, 16.61], [-0.98, 7.37, 16.61], [-3.22, 5.91, 16.61], [-2.52, 4.37, 17.41], [-2.52, 7.28, 18.03], [-4.2, -1.29, 18.83], [-1.54, -0.08, 18.83], [-1.83, 5.74, 18.83], [-7.56, 1.47, 19.72], [-2.52, 4.37, 20.24], [-0.79, 7.19, 21.31], [-6.02, 1.58, 21.27], [-0.73, 4.45, 21.18], [-2.57, 7.17, 22.07], [-7.51, 1.54, 22.62], [-1.65, 6.0, 23.33], [-4.07, -1.58, 23.31], [-1.96, 0.02, 23.77], [-7.57, -4.35, 23.89], [-0.64, 5.45, 37.53], [-1.92, -1.09, 37.73], [-6.94, -1.13, 37.73], [-6.32, -2.2, 35.31], [-0.01, 4.35, 35.39], [-1.28, 6.55, 35.39], [-0.65, 5.45, 33.08], [-1.91, 7.63, 33.08], [-6.95, -1.11, 33.08], [-6.32, -2.2, 30.81], [-0.01, 4.35, 30.82], [-1.28, 6.54, 30.82], [-0.63, 5.46, 28.59], [-1.91, 7.63, 28.49], [-6.95, -1.1, 28.48], [-2.54, 4.35, 26.51], [-0.06, 4.37, 26.12], [-1.3, 6.48, 26.2], [-0.64, 1.08, 37.53], [-1.92, 3.28, 37.73], [-6.94, 3.24, 37.73], [-6.32, 2.17, 35.31], [-0.01, 8.72, 35.39], [-1.28, 2.18, 35.39], [-0.65, 1.08, 33.08], [-1.91, 3.26, 33.08], [-6.95, 3.26, 33.08], [-6.32, 2.17, 30.82], [-0.01, 8.72, 30.82], [-1.28, 2.17, 30.83], [-0.64, 1.08, 28.58], [-1.9, 3.25, 28.58], [-6.94, 3.25, 28.54], [-2.52, -0.01, 26.25], [-0.02, 8.72, 26.46], [-1.29, 2.2, 26.22], [-4.43, 3.26, 37.53], [-5.7, -3.27, 37.73], [-3.15, 1.06, 37.73], [-2.54, -0.01, 35.31], [-3.79, 2.16, 35.39], [-5.06, 4.36, 35.39], [-4.43, 3.26, 33.08], [-5.69, 5.45, 33.08], [-3.17, 1.08, 33.08], [-2.54, -0.01, 30.81], [-3.8, 2.17, 30.82], [-5.06, 4.36, 30.82], [-4.44, 3.26, 28.59], [-5.69, 5.45, 28.49], [-3.17, 1.09, 28.48], [-6.34, 2.19, 26.24], [-3.8, 2.23, 26.12], [-5.0, 4.34, 26.21], [-4.43, -1.11, 37.53], [-5.7, 1.1, 37.73], [-3.15, 5.43, 37.73], [-2.54, 4.36, 35.31], [-3.79, 6.53, 35.39], [-5.06, -0.01, 35.39], [-4.43, -1.11, 33.08], [-5.69, 1.08, 33.08], [-3.17, 5.45, 33.08], [-2.54, 4.36, 30.82], [-3.8, 6.54, 30.83], [-5.06, -0.01, 30.82], [-4.43, -1.1, 28.56], [-5.7, 1.09, 28.53], [-3.18, 5.47, 28.58], [-6.33, -2.22, 26.23], [-3.79, 6.53, 26.17], [-5.07, -0.01, 26.4]], "relaxed_positions_A": [[-5.05, -0.0, 7.07], [-3.41, 2.73, 7.4], [-0.98, 1.59, 7.4], [-3.18, 0.05, 7.4], [-5.05, 2.91, 8.22], [-2.53, 1.46, 8.73], [-4.2, 1.59, 9.59], [-6.61, 2.84, 9.59], [-4.32, 4.31, 9.59], [-2.52, 4.37, 10.54], [-5.04, 2.91, 11.09], [-0.84, 1.29, 12.01], [-3.51, 0.08, 12.01], [-3.22, 2.99, 12.01], [-2.52, 1.46, 12.81], [-2.52, 4.37, 13.43], [-1.68, 0.17, 14.23], [-4.06, 1.37, 14.23], [-1.83, 2.83, 14.23], [-5.04, 2.91, 15.12], [-2.52, 1.46, 15.72], [-5.89, 4.2, 16.61], [-3.51, 3.0, 16.61], [-5.74, 1.54, 16.61], [-5.04, 0.0, 17.41], [-5.04, 2.91, 18.03], [-6.73, 3.08, 18.83], [-4.06, 4.28, 18.83], [-4.35, 1.37, 18.83], [-2.52, 1.45, 19.74], [-5.05, 0.0, 20.32], [-3.37, 2.76, 21.21], [-0.95, 1.49, 21.29], [-3.21, 0.06, 21.25], [-4.97, 2.91, 22.12], [-2.5, 1.41, 22.61], [-4.16, 1.62, 23.39], [-6.6, 2.73, 23.67], [-4.37, 4.31, 23.36], [-2.52, 4.36, 23.92], [-0.0, -0.0, 7.07], [-5.94, -1.64, 7.4], [-3.5, 5.96, 7.4], [-5.71, 4.42, 7.4], [-0.0, 2.91, 8.22], [-5.05, -2.91, 8.73], [-6.72, -2.78, 9.59], [-1.57, 2.84, 9.59], [-6.85, -0.06, 9.59], [-5.05, 0.0, 10.54], [-0.0, 2.91, 11.09], [-3.36, 5.66, 12.01], [-6.03, 4.45, 12.01], [-5.74, -1.37, 12.01], [-5.04, 5.82, 12.81], [-5.04, 0.0, 13.43], [-4.2, 4.53, 14.23], [-6.58, -3.0, 14.23], [-4.35, -1.54, 14.23], [0.0, 2.91, 15.12], [-5.04, 5.82, 15.72], [-0.84, 4.2, 16.61], [-6.03, -1.37, 16.61], [-0.7, 1.54, 16.61], [-7.57, 4.37, 17.41], [0.0, 2.91, 18.03], [-1.68, 3.08, 18.83], [-6.58, -0.08, 18.83], [-6.87, -2.99, 18.83], [-5.05, -2.91, 19.73], [-7.57, 4.37, 20.3], [-5.92, -1.61, 21.25], [-3.49, 5.9, 21.18], [-5.8, 4.43, 21.27], [-0.04, 2.97, 22.12], [-5.09, -2.92, 22.59], [-6.62, -2.68, 23.61], [-1.55, 2.79, 23.38], [-6.91, -0.04, 23.41], [-5.04, -0.04, 23.83], [-2.53, 4.37, 7.07], [-0.89, 7.1, 7.4], [-6.02, 1.59, 7.4], [-0.66, 4.42, 7.4], [-2.53, -1.46, 8.22], [-0.0, 5.82, 8.73], [-1.67, 5.96, 9.59], [-4.09, -1.53, 9.59], [-1.8, -0.06, 9.59], [-0.0, 0.0, 10.54], [-2.52, -1.46, 11.09], [-5.89, 1.29, 12.01], [-0.98, 4.45, 12.01], [-0.7, 7.36, 12.01], [-7.57, 1.46, 12.81], [0.0, 8.74, 13.43], [-6.73, 0.17, 14.23], [-1.54, 5.74, 14.23], [-6.87, 2.83, 14.23], [-2.52, 7.28, 15.12], [-7.57, 1.46, 15.72], [-3.36, -0.17, 16.61], [-0.98, 7.37, 16.61], [-3.22, 5.91, 16.61], [-2.52, 4.37, 17.41], [-2.52, 7.28, 18.03], [-4.2, -1.29, 18.83], [-1.54, -0.08, 18.83], [-1.83, 5.74, 18.83], [-7.56, 1.46, 19.75], [-2.52, 4.36, 20.29], [-0.81, 7.17, 21.28], [-6.01, 1.56, 21.27], [-0.71, 4.43, 21.21], [-2.55, 7.22, 22.1], [-7.54, 1.51, 22.63], [-1.66, 5.99, 23.36], [-4.06, -1.61, 23.37], [-1.94, -0.04, 23.61], [-7.58, -4.34, 23.84], [-0.64, 5.46, 37.71], [-1.92, -1.07, 37.9], [-6.94, -1.11, 37.9], [-6.32, -2.18, 35.48], [-0.01, 4.37, 35.56], [-1.28, 6.56, 35.56], [-0.65, 5.46, 33.25], [-1.91, 7.65, 33.25], [-6.95, -1.09, 33.25], [-6.32, -2.18, 30.96], [-0.01, 4.37, 30.95], [-1.28, 6.56, 30.95], [-0.63, 5.48, 28.7], [-1.91, 7.65, 28.62], [-6.96, -1.09, 28.62], [-2.54, 4.37, 26.61], [-0.06, 4.4, 26.22], [-1.31, 6.48, 26.3], [-0.64, 1.09, 37.71], [-1.92, 3.3, 37.9], [-6.94, 3.26, 37.9], [-6.32, 2.19, 35.48], [-0.01, 8.73, 35.56], [-1.28, 2.19, 35.56], [-0.65, 1.1, 33.25], [-1.91, 3.28, 33.25], [-6.95, 3.28, 33.25], [-6.32, 2.19, 30.97], [-0.01, 8.74, 30.96], [-1.28, 2.19, 30.98], [-0.64, 1.09, 28.71], [-1.9, 3.27, 28.7], [-6.94, 3.27, 28.66], [-2.51, 0.01, 26.39], [-0.01, 8.76, 26.53], [-1.28, 2.2, 26.34], [-4.43, 3.28, 37.71], [-5.7, -3.25, 37.9], [-3.15, 1.08, 37.9], [-2.54, 0.0, 35.48], [-3.79, 2.18, 35.56], [-5.06, 4.38, 35.56], [-4.43, 3.28, 33.25], [-5.69, 5.47, 33.25], [-3.17, 1.09, 33.25], [-2.54, 0.0, 30.96], [-3.8, 2.18, 30.95], [-5.06, 4.38, 30.95], [-4.45, 3.27, 28.71], [-5.68, 5.47, 28.63], [-3.16, 1.1, 28.61], [-6.34, 2.21, 26.38], [-3.79, 2.25, 26.26], [-5.0, 4.35, 26.31], [-4.43, -1.09, 37.71], [-5.7, 1.12, 37.9], [-3.15, 5.45, 37.9], [-2.54, 4.37, 35.48], [-3.79, 6.55, 35.56], [-5.06, 0.01, 35.56], [-4.43, -1.09, 33.25], [-5.69, 1.1, 33.25], [-3.17, 5.46, 33.25], [-2.54, 4.37, 30.98], [-3.8, 6.56, 30.98], [-5.06, 0.01, 30.96], [-4.43, -1.08, 28.69], [-5.7, 1.11, 28.63], [-3.17, 5.47, 28.69], [-6.32, -2.19, 26.4], [-3.78, 6.55, 26.32], [-5.06, -0.02, 26.46]], "largest_force_eV_per_A": 0.05}, "run_times": ["structure search with the learned potential PET-MAD and D3 (192 atoms): 316 s on 16 vCPUs (AMD EPYC).", "r²SCAN+rVV10 potentials and edges of a bulk crystal in our DFT code (10 atoms): 5 s on 16 vCPUs (AMD EPYC).", "HSE06 band edges of a bulk crystal in our DFT code (10 atoms): 7 s on 16 vCPUs (AMD EPYC).", "r²SCAN+rVV10 relaxation of a slab in our DFT code, 3 runs (72 to 192 atoms): 36 to 600 s each on 16 vCPUs (AMD EPYC).", "r²SCAN+rVV10 single point of a slab in our DFT code, 3 runs (72 to 192 atoms): 84 to 512 s each on 16 vCPUs (AMD EPYC, Intel Xeon)."]}